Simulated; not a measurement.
{"material": "P2/c GdTaO₄(001) on Cmc2₁ Bi₂GeO₅(100)", "family": "junctions of semiconductors and insulators", "design": {"substrate": "Bi2GeO5", "film": "GdTaO4", "fit": 1}, "method": "One abrupt interface between two stoichiometric slabs in vacuum, at 0 K, with the film strained to the substrate. Indices are on the axes of each space group's standard setting. Each crystal was relaxed beforehand in r²SCAN+rVV10 in VASP. The learned potential PET-MAD ranked its faces and endings, and with D3 chose the arrangement, and but for magnetic metals and some other magnets set the film's thinning and inner displacements and each slab's far face, which DFT holds as they are. r²SCAN+rVV10 in our DFT code (PAW, 480 eV, dipole correction) relaxed up to 6 Å on each side of the interface, and the same atoms of each slab alone, for up to three pairs of endings. The values are those of the pair with the highest work of separation less the cost of its two cuts, which is the potential's less what the bare slabs gain in DFT. Band edges are those of the unstrained bulk crystals in HSE06, plus any spin–orbit shift, lined up by the atoms' potentials in each slab's middle, and followed to the interface along any field there. The spin–orbit shifts of Bi₂GeO₅ are HSE06's own, on that build. They're how far the whole zone's edges move, against the mean potential, when the coupling is turned on. The spin–orbit shifts of GdTaO₄ are from r²SCAN in VASP.", "check_against_measurements": {"summary": "The valence offsets were compared with published measurements on 103 pairs, whatever face was measured, and the conduction offsets on 40, many of them derived from measured gaps. They were 0.91 and 0.93 eV off (root mean square). Half of the valence offsets were within 0.38 eV, but 19 missed by over 1 eV, and the worst by 3.9 eV. Sorted afterwards, those with a face that is said to be made neutral by a partly filled plane, or with a warning of a field, did no better than predicting no change, and those with a gap of over 6 eV were about 1.2 eV off. The work and the dipole are unchecked. About a fifth of the library was added after this comparison: most of its magnets, ordered alloys and semimetals, every crystal of over 24 atoms, and those with Pr, Nd or a noble gas.", "properties": {"valence offset": {"bar": "missed, with a mean error in a change of 0.92 eV, against a bar of 0.35 and 1.76 for predicting no change", "least_change_taken_as_resolved": "0.95 eV"}, "conduction offset": {"bar": "missed, with a mean error in a change of 0.70 eV, against a bar of 0.35 and 1.42 for predicting no change", "least_change_taken_as_resolved": "0.95 eV"}}}, "known_limit": "Where our DFT code holds a lanthanide's 4f shell in the core, it uses pslibrary's PAW files with an added f projector. That projector was set by agreement with VASP, so a repeat in VASP isn't wholly independent. Our DFT code often warns that a k-mesh, which is shifted off Γ, lacks the crystal's symmetry. For 107 bulk crystals with that warning, the HSE06 gaps were within 0.1 eV of VASP's. Its effect on the slabs is untested.", "warnings": ["The 4f electrons of Gd are held in the core, as for a trivalent atom, by pslibrary's PAW files with an added f projector that was set by agreement with VASP.", "Nothing tests how far the two crystals would react in time, or whether this interface could be grown. Other faces, endings or oxygen contents can give very different values."], "caution": "Some of these results are doubtful; see the notes after them.", "substrate": {"formula": "Bi2GeO5", "space_group": "Cmc2_1", "lattice_lengths_A": [15.671, 5.484, 5.356], "face": "(100)", "cells_in_the_ending": 1, "outer_planes_before_relaxing": "O₂, Bi₂ at 1.3 Å, O₂ at 2.4 Å (the cut goes through a plane of O₄, and leaves it partly filled, with O₂)", "on_the_relaxed_bare_face": "each element's outermost atom lies at a depth of 0.0 Å for O, 0.9 Å for Bi and 3.5 Å for Ge", "hse06_gap_eV": 3.43, "r2scan_rvv10_gap_without_spin_orbit_coupling_eV": 2.92, "spin_orbit_coupling_included": true, "bare_ionisation_energy_eV": 8.15, "bare_electron_affinity_eV": 4.72}, "film": {"formula": "GdTaO4", "space_group": "P2/c", "lattice_lengths_A": [5.141, 5.462, 5.326], "face": "(001)", "cells_in_the_ending": 1, "outer_planes_before_relaxing": "O, O at 0.5 Å, GdTa at 1.3 Å, O at 2.1 Å (the cut goes through a plane of O₂, and leaves it partly filled, with O)", "on_the_relaxed_bare_face": "each element's outermost atom lies at a depth of 0.0 Å for O, 1.1 Å for Ta and 1.1 Å for Gd", "note": "The lattice lengths are the unstrained crystal's, and the bare levels the strained film's.", "hse06_gap_eV": 5.6, "r2scan_rvv10_gap_without_spin_orbit_coupling_eV": 4.54, "spin_orbit_coupling_included": true, "bare_ionisation_energy_eV": 8.59, "bare_electron_affinity_eV": 2.99}, "fit": "1 cell of GdTaO₄(001) on 1 of Bi₂GeO₅(100), with [100] along [001], in 29.4 Å² and 90 atoms; the film is strained by +4.2% and +0.4% in the plane and −1.5% along its normal", "values": {"valence_offset_eV": -0.09, "conduction_offset_eV": 2.08, "work_of_separation_J_per_m2": 1.94, "shortest_distance_across_A": 2.17, "interface_dipole_eV": 0.34, "alignment": "between types I and II, as the two valence edges are nearly level"}, "standard_errors": {}, "definitions": {"valence_offset_eV": "The film's valence edge less the substrate's.", "conduction_offset_eV": "The film's conduction edge less the substrate's.", "work_of_separation_J_per_m2": "The energy to part the interface into two relaxed slabs, with the film still strained.", "shortest_distance_across_A": "The shortest distance between an atom of the substrate and one of the film.", "interface_dipole_eV": "How far joining raises the film's levels against the substrate's, from where a common vacuum level puts them."}, "search": ["the learned potential PET-MAD, with D3's dispersion, relaxed 32 placings, and has a work of separation of 1.90 J/m² for this one", "Bi₂GeO₅ ends, before relaxing and in one cell of its face, in O₂, Bi₂ at 1.3 Å, O₂ at 2.4 Å (the cut goes through a plane of O₄, and leaves it partly filled, with O₂)", "GdTaO₄ ends, before relaxing and in one cell of its face, in O, O at 0.5 Å, GdTa at 1.3 Å, O at 2.1 Å (the cut goes through a plane of O₂, and leaves it partly filled, with O)", "the potential has no spin, and was given Y in place of Gd"], "other_endings": [], "bonding": "shortest distance across 2.17 Å (O–Bi, the film's atom first); contacts within 1.17 times their covalent radii and 0.7 Å of both atoms' shortest: O–Bi 6.8 per nm² at 2.17–2.31 Å, Ta–O 3.4 per nm² at 2.29 Å, Gd–O 6.8 per nm² at 2.34–2.42 Å", "structure": {"cell_A": [[5.356, 0.0, 0.0], [0.0, 5.484, 0.0], [0.0, 0.0, 56.0]], "symbols": "O O Bi Bi O O Ge Ge O O O O Bi Bi O O O O Bi Bi O O Ge Ge O O O O Bi Bi O O O O Bi Bi O O Ge Ge O O O O Bi Bi O O O O Gd Ta O O O O Gd Ta O O O O Gd Ta O O O O Gd Ta O O O O Gd Ta O O O O Gd Ta O O O O Gd Ta O O", "substrate_atoms": 48, "positions_from_the_learned_potential_A": [[1.81, 4.87, 7.38], [4.49, 0.64, 7.38], [5.33, 4.47, 8.27], [2.65, 1.03, 8.27], [3.41, 5.01, 9.76], [0.73, 0.48, 9.76], [0.23, 1.7, 10.88], [2.9, 3.8, 10.88], [3.95, 2.35, 10.59], [1.27, 3.14, 10.59], [0.36, 1.16, 12.52], [3.04, 4.34, 12.52], [2.69, 1.23, 13.52], [0.02, 4.26, 13.52], [4.14, 0.05, 14.79], [1.46, 5.43, 14.79], [1.46, 2.69, 14.82], [4.14, 2.79, 14.82], [0.02, 1.52, 16.09], [2.69, 3.97, 16.09], [3.13, 1.81, 17.21], [0.45, 3.68, 17.21], [0.17, 4.46, 18.73], [2.84, 1.03, 18.73], [3.81, 4.99, 18.73], [1.13, 0.49, 18.73], [0.45, 3.68, 20.25], [3.13, 1.81, 20.25], [2.69, 3.97, 21.36], [0.02, 1.52, 21.36], [4.14, 2.79, 22.63], [1.46, 2.69, 22.63], [1.46, 5.43, 22.66], [4.14, 0.05, 22.66], [0.02, 4.26, 23.93], [2.69, 1.23, 23.93], [3.14, 4.44, 25.09], [0.32, 1.11, 24.85], [0.21, 1.63, 26.49], [2.89, 3.7, 26.63], [3.9, 2.22, 26.81], [1.21, 3.1, 26.72], [0.76, 0.43, 27.58], [3.22, 4.59, 28.09], [2.51, 1.13, 29.32], [5.26, 4.41, 29.11], [4.58, 0.89, 29.87], [1.63, 5.13, 30.62], [5.26, 4.61, 48.62], [1.92, 2.25, 48.35], [3.45, 0.66, 47.45], [0.77, 3.45, 47.53], [4.73, 2.32, 46.82], [2.12, 4.44, 46.44], [4.95, 4.96, 46.03], [2.23, 1.5, 45.71], [3.71, 3.25, 44.95], [1.0, 0.27, 44.94], [5.17, 1.5, 44.16], [2.39, 5.01, 43.71], [5.35, 4.35, 43.58], [2.6, 2.41, 43.13], [4.04, 0.66, 42.36], [1.36, 3.6, 42.36], [0.12, 2.42, 41.59], [2.71, 4.3, 41.06], [0.33, 5.05, 41.05], [2.92, 1.44, 40.52], [4.36, 3.2, 39.75], [1.68, 0.26, 39.75], [0.44, 1.45, 38.98], [3.03, 5.04, 38.45], [0.66, 4.3, 38.44], [3.24, 2.41, 37.92], [4.68, 0.66, 37.15], [2.01, 3.6, 37.15], [0.76, 2.42, 36.38], [3.36, 4.31, 35.88], [0.97, 5.05, 35.84], [3.55, 1.46, 35.37], [4.99, 3.22, 34.56], [2.32, 0.28, 34.57], [1.09, 1.49, 33.78], [3.69, 5.0, 33.35], [1.26, 4.34, 33.22], [3.82, 2.31, 32.81], [5.31, 0.61, 32.03], [2.68, 3.59, 32.0], [1.63, 2.35, 31.06], [4.15, 4.11, 30.95]], "relaxed_positions_A": [[1.81, 4.87, 7.38], [4.49, 0.64, 7.38], [5.33, 4.47, 8.27], [2.65, 1.03, 8.27], [3.41, 5.01, 9.76], [0.73, 0.48, 9.76], [0.23, 1.7, 10.88], [2.9, 3.8, 10.88], [3.95, 2.35, 10.59], [1.27, 3.14, 10.59], [0.36, 1.16, 12.52], [3.04, 4.34, 12.52], [2.69, 1.23, 13.52], [0.02, 4.26, 13.52], [4.14, 0.05, 14.79], [1.46, 5.43, 14.79], [1.46, 2.69, 14.82], [4.14, 2.79, 14.82], [0.02, 1.52, 16.09], [2.69, 3.97, 16.09], [3.13, 1.81, 17.21], [0.45, 3.68, 17.21], [0.17, 4.46, 18.73], [2.84, 1.03, 18.73], [3.81, 4.99, 18.73], [1.13, 0.49, 18.73], [0.45, 3.68, 20.25], [3.13, 1.81, 20.25], [2.69, 3.97, 21.36], [0.02, 1.52, 21.36], [4.14, 2.79, 22.63], [1.46, 2.69, 22.63], [1.46, 5.43, 22.66], [4.14, 0.05, 22.66], [0.02, 4.26, 23.93], [2.69, 1.23, 23.93], [3.11, 4.44, 25.08], [0.3, 1.13, 24.81], [0.19, 1.62, 26.48], [2.87, 3.7, 26.62], [3.89, 2.21, 26.79], [1.21, 3.08, 26.71], [0.74, 0.38, 27.53], [3.2, 4.58, 28.09], [2.5, 1.14, 29.27], [5.25, 4.41, 29.1], [4.57, 0.93, 29.8], [1.63, 5.14, 30.59], [5.22, 4.64, 48.66], [1.87, 2.27, 48.38], [3.41, 0.68, 47.48], [0.72, 3.47, 47.56], [4.69, 2.34, 46.86], [2.07, 4.46, 46.48], [4.91, 4.98, 46.07], [2.19, 1.52, 45.74], [3.66, 3.27, 44.99], [0.95, 0.29, 44.97], [5.13, 1.53, 44.2], [2.35, 5.03, 43.74], [5.3, 4.37, 43.61], [2.56, 2.43, 43.16], [3.99, 0.68, 42.39], [1.32, 3.62, 42.39], [0.08, 2.44, 41.62], [2.67, 4.32, 41.09], [0.29, 5.07, 41.08], [2.88, 1.47, 40.55], [4.32, 3.22, 39.78], [1.64, 0.28, 39.78], [0.4, 1.47, 39.01], [2.99, 5.06, 38.49], [0.62, 4.32, 38.48], [3.2, 2.43, 37.95], [4.64, 0.68, 37.18], [1.96, 3.62, 37.18], [0.72, 2.44, 36.41], [3.31, 4.34, 35.91], [0.93, 5.05, 35.85], [3.49, 1.49, 35.36], [4.96, 3.26, 34.57], [2.29, 0.29, 34.58], [1.08, 1.51, 33.8], [3.67, 5.01, 33.36], [1.24, 4.37, 33.2], [3.79, 2.34, 32.78], [5.28, 0.64, 32.01], [2.66, 3.63, 31.97], [1.64, 2.37, 31.02], [4.16, 4.17, 30.96]], "largest_force_eV_per_A": 0.017}, "notes_on_the_results": {"warnings": ["Bi₂GeO₅'s bare levels, and so the dipole, are those of its partly filled plane, and may be far from a real surface's. So may the line-up, where the crystals hardly bond.", "In the slab of GdTaO₄, the elements' potentials have shifted from the bulk's by amounts that differ by 0.33 eV, and their mean places its edges.", "GdTaO₄'s bare levels, and so the dipole, are those of its partly filled plane, and may be far from a real surface's. So may the line-up, where the crystals hardly bond.", "The comparison with measurements had no search of the whole zone, and took every spin–orbit shift from r²SCAN, so it doesn't test how the edges of Bi₂GeO₅ are found here."]}, "run_times": ["structure search with the learned potential PET-MAD and D3 (90 atoms): 182 s on 16 vCPUs (AMD EPYC).", "r²SCAN+rVV10 potentials and edges of a bulk crystal in our DFT code (16 atoms): 19 s on 16 vCPUs (AMD EPYC).", "HSE06 band edges of a bulk crystal in our DFT code (16 atoms): 34 s on 16 vCPUs (Intel Xeon).", "r²SCAN+rVV10 potentials and edges of a bulk crystal in our DFT code (12 atoms): 5 s on 16 vCPUs (AMD EPYC).", "HSE06 band edges of a bulk crystal in our DFT code (12 atoms): 31 s on 16 vCPUs (AMD EPYC).", "r²SCAN+rVV10 relaxation of a slab in our DFT code, 2 runs (42 to 90 atoms): 146 to 1,203 s each on 16 vCPUs (Intel Xeon).", "r²SCAN+rVV10 single point of a slab in our DFT code, 2 runs (42 to 90 atoms): 42 to 274 s each on 16 vCPUs (Intel Xeon).", "r²SCAN+rVV10 relaxation of a slab in our DFT code (48 atoms): 62 s on 16 vCPUs (Intel Xeon).", "r²SCAN+rVV10 single point of a slab in our DFT code (48 atoms): 27 s on 16 vCPUs (Intel Xeon).", "HSE06 band edges of Bi₂GeO₅, at listed points and over the zone, in our DFT code (16 atoms): 24 s on 16 vCPUs (Intel Xeon).", "HSE06 band edges of Bi₂GeO₅ over the zone, without and with spin–orbit coupling, each started from r²SCAN, in our DFT code (16 atoms): 368 s on 16 vCPUs (Intel Xeon).", "HSE06 band edges of GdTaO₄, at listed points and over the zone, in our DFT code (12 atoms): 15 s on 16 vCPUs (AMD EPYC)."]}